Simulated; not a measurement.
{"series": "Single impacts of Ar at 25 eV on Si₀.₅Ge₀.₅(100), along the normal, aimed at point 1 of an evenly scattered sequence", "what_changes": "the surface's ending or coverage, and with it the atoms at the aim", "about": "These values are gathered from the members' own records, and the series may have further members that aren't given here. A pair of members is compared in the methods that have both. The methods disagree on it if two put it in opposite orders, each by more than any stated margin, and it's otherwise too close to tell if one is within that margin. Signs are counted likewise. A percentage is null where the mean size is within the margin. Agreement between methods doesn't show that they're right.", "quantities": [{"quantity": "the share of its energy that the projectile takes away, in %", "methods_and_checks": ["Each value is from one trajectory of a neutral atom into a slab at rest, by Born–Oppenheimer dynamics in VASP in the functional that is named. It hasn't been checked against measurements. The periodic cells are small, which can change what leaves and the damage. Such cells were tested against much larger ones with Ar, on a learned potential. Where either cell lost an atom off its top, both lost as many in about 70%. The counts of broken bonds differed by 28% of their mean. Bonds are judged by distance."], "members": [{"member": "Si₀.₅Ge₀.₅(100), with OH on each dimer's Si and H on its Ge, on alternate sides of the row", "note": "In r²SCAN: The Ar hasn't left by the end, when it's 1.2 Å beneath the host's top, with 0.6 eV of kinetic energy. Once relaxed it lies 3.5 Å above the host's top, 3.07 Å from the nearest H. Knocked off the top: H₂. Once relaxed, the slab's remaining atoms are within 1 Å of their places, and no bond between them is broken or new. Its own record lists a doubt."}, {"member": "Si₀.₅Ge₀.₅(100)-(2×1), with one Cl on each dimer atom", "note": "In r²SCAN: The Ar is reflected, and keeps 3.65 eV (14.6% of its energy). Nothing else leaves within 344 fs. Once relaxed, atoms of the slab that have moved by over 1 Å: 1 Ge and 2 Cl (the deepest began level with the host's top). The furthest move is 5.56 Å. Bonds between its remaining atoms that are broken: 2 Ge–Ge, 1 Ge–Si and 1 Ge–Cl. New ones: 5 Ge–Ge, 3 Ge–Si and 1 Si–Cl (2.05 to 2.88 Å). Its own record lists a doubt.", "r²SCAN": 14.6}, {"member": "Si₀.₅Ge₀.₅(100)-(2×1), with one H on each dimer atom", "note": "In r²SCAN: The Ar is still trapped at the end, and once relaxed lies 2.5 Å beneath the host's top, 2.53 Å from the nearest Si. Knocked off the top: H. Once relaxed, the slab's remaining atoms are within 0.5 Å of their places, and no bond between them is broken or new. Its own record lists a doubt.", "r²SCAN": 0.0}, {"member": "bare Si₀.₅Ge₀.₅(100), with buckled dimers (p(2×2))", "note": "In r²SCAN: The Ar is reflected, and keeps 4.76 eV (19.0% of its energy). Nothing else leaves within 538 fs. Once relaxed, atoms of the slab that have moved by over 1 Å: 1 Ge and 1 Si (the deepest began 0.9 Å beneath the host's top). The furthest move is 4.67 Å. Bonds between its remaining atoms that are broken: 2 Ge–Ge, 1 Ge–Si and 1 Si–Si. New ones: 2 Ge–Si, 2 Si–Si and 1 Ge–Ge (2.38 to 2.66 Å).", "r²SCAN": 19.0}, {"member": "Si₀.₅Ge₀.₅(100)-(2×1), with one H on each dimer atom, after adding 2.4 HCl per nm²", "note": "In r²SCAN: The Ar is reflected, and keeps 1.26 eV (5.0% of its energy). Nothing else leaves within 422 fs. Once relaxed, atoms of the slab that have moved by over 1 Å: 2 H (the deepest began 0.9 Å beneath the host's top), of which 1 took a like atom's place. The furthest move is 3.37 Å. Bonds between its remaining atoms that are broken: 1 Si–Si and 1 Ge–H. New ones: 2 Si–H (1.50 to 1.60 Å). Its own record lists a doubt.", "r²SCAN": 5.0}, {"member": "Si₀.₅Ge₀.₅(100)-(2×1), with one H on each dimer atom, after adding 4.9 HCl per nm²", "note": "In r²SCAN: The Ar is reflected, and keeps 2.53 eV (10.1% of its energy). Nothing else leaves within 417 fs. No bond is left broken or new. Its own record lists a doubt.", "r²SCAN": 10.1, "PBEsol": 8.1, "RPBE": 7.3}, {"member": "Si₀.₅Ge₀.₅(100)-(2×1), with one H on each dimer atom, after adding 4.9 HF per nm²", "note": "In r²SCAN: The Ar is reflected, and keeps 1.94 eV (7.7% of its energy). Nothing else leaves within 371 fs. Once relaxed, atoms of the slab that have moved by over 1 Å: 2 Ge and 6 H (the deepest began 2.4 Å beneath the host's top), of which 1 took a like atom's place. The furthest move is 3.21 Å. Bonds between its remaining atoms that are broken: 3 Ge–H, 1 Ge–Ge, 1 Si–H and 1 Ge–Si. New ones: 4 Ge–Si, 2 Si–H and 2 Ge–H (1.49 to 2.73 Å). Its own record lists a doubt.", "r²SCAN": 7.7}]}, {"quantity": "the projectile's greatest depth beneath the top layer of Si and Ge atoms, in Å", "methods_and_checks": ["Each value is from one trajectory of a neutral atom into a slab at rest, by Born–Oppenheimer dynamics in VASP in the functional that is named. It hasn't been checked against measurements. That layer's height is the one above which the slab at rest has about one such atom per 30 Å²."], "members": [{"member": "Si₀.₅Ge₀.₅(100), with OH on each dimer's Si and H on its Ge, on alternate sides of the row", "note": "Its highest Ge, which is bonded to 2 Ge, 1 Si and 1 H, lies 0.1 Å above that layer, and its highest atom of any kind 2.1 Å. Its own record lists a doubt.", "r²SCAN": 3.23}, {"member": "Si₀.₅Ge₀.₅(100)-(2×1), with one Cl on each dimer atom", "note": "Its highest Si, which is bonded to 3 Ge and 1 Cl, lies 0.0 Å above that layer, and its highest atom of any kind 2.1 Å. Its own record lists a doubt.", "r²SCAN": -2.94}, {"member": "Si₀.₅Ge₀.₅(100)-(2×1), with one H on each dimer atom", "note": "Its highest Ge, which is bonded to 2 Ge, 1 Si and 1 H, lies 0.0 Å above that layer, and its highest atom of any kind 1.5 Å. Its own record lists a doubt.", "r²SCAN": 3.2}, {"member": "bare Si₀.₅Ge₀.₅(100), with buckled dimers (p(2×2))", "note": "Its highest Ge, which is bonded to 2 Ge and 1 Si, lies 0.9 Å above that layer, and its highest atom of any kind 0.9 Å."}, {"member": "Si₀.₅Ge₀.₅(100)-(2×1), with one H on each dimer atom, after adding 2.4 HCl per nm²", "note": "Its highest Si, which is bonded to 1 Ge and 3 Cl, lies 2.2 Å above that layer, and its highest atom of any kind 3.3 Å. Its own record lists a doubt.", "r²SCAN": -0.36}, {"member": "Si₀.₅Ge₀.₅(100)-(2×1), with one H on each dimer atom, after adding 4.9 HCl per nm²", "note": "Its highest Si, which is bonded to 1 Ge and 3 Cl, lies 2.2 Å above that layer, and its highest atom of any kind 3.4 Å. Its own record lists a doubt.", "r²SCAN": 2.44, "PBEsol": 2.73, "RPBE": 2.43}, {"member": "Si₀.₅Ge₀.₅(100)-(2×1), with one H on each dimer atom, after adding 4.9 HF per nm²", "note": "Its highest Si, which is bonded to 1 Ge and 3 F, lies 2.4 Å above that layer, and its highest atom of any kind 3.8 Å. Its own record lists a doubt.", "r²SCAN": 0.31}]}, {"quantity": "the greatest kinetic energy of any of the slab's atoms, in eV", "methods_and_checks": ["Each value is from one trajectory of a neutral atom into a slab at rest, by Born–Oppenheimer dynamics in VASP in the functional that is named. It hasn't been checked against measurements."], "members": [{"member": "Si₀.₅Ge₀.₅(100), with OH on each dimer's Si and H on its Ge, on alternate sides of the row", "note": "Its own record lists a doubt.", "r²SCAN": 3.82}, {"member": "Si₀.₅Ge₀.₅(100)-(2×1), with one Cl on each dimer atom", "note": "Its own record lists a doubt.", "r²SCAN": 14.75}, {"member": "Si₀.₅Ge₀.₅(100)-(2×1), with one H on each dimer atom", "note": "Its own record lists a doubt.", "r²SCAN": 4.23}, {"member": "bare Si₀.₅Ge₀.₅(100), with buckled dimers (p(2×2))", "r²SCAN": 12.46}, {"member": "Si₀.₅Ge₀.₅(100)-(2×1), with one H on each dimer atom, after adding 2.4 HCl per nm²", "note": "Its own record lists a doubt.", "r²SCAN": 9.71}, {"member": "Si₀.₅Ge₀.₅(100)-(2×1), with one H on each dimer atom, after adding 4.9 HCl per nm²", "note": "Its own record lists a doubt.", "r²SCAN": 2.42, "PBEsol": 2.06, "RPBE": 2.44}, {"member": "Si₀.₅Ge₀.₅(100)-(2×1), with one H on each dimer atom, after adding 4.9 HF per nm²", "note": "Its own record lists a doubt.", "r²SCAN": 8.84}]}, {"quantity": "the potential energy at the step with the greatest force on the projectile, in eV", "methods_and_checks": ["Single points in VASP on structures from one r²SCAN trajectory for each member, counted from the slab at rest and the projectile far away. All the methods share those structures, and what an impact leaves is partly chance, so their agreement doesn't make a jump between members a trend. No such energy has been checked against a measurement."], "members": [{"member": "Si₀.₅Ge₀.₅(100), with OH on each dimer's Si and H on its Ge, on alternate sides of the row", "note": "Its own record lists a doubt.", "r²SCAN": 8.42, "r²SCAN+rVV10": 8.22, "PBEsol": 7.55, "RPBE": 8.73}, {"member": "Si₀.₅Ge₀.₅(100)-(2×1), with one Cl on each dimer atom", "note": "Its own record lists a doubt.", "r²SCAN": 12.61, "r²SCAN+rVV10": 12.51, "PBEsol": 11.86, "RPBE": 12.77}, {"member": "Si₀.₅Ge₀.₅(100)-(2×1), with one H on each dimer atom", "note": "Its own record lists a doubt.", "r²SCAN": 9.56, "r²SCAN+rVV10": 9.38, "PBEsol": 8.73, "RPBE": 9.88, "HSE06": 9.89}, {"member": "bare Si₀.₅Ge₀.₅(100), with buckled dimers (p(2×2))", "r²SCAN": 11.71, "r²SCAN+rVV10": 11.56, "PBEsol": 11.09, "RPBE": 12.14}, {"member": "Si₀.₅Ge₀.₅(100)-(2×1), with one H on each dimer atom, after adding 2.4 HCl per nm²", "note": "Its own record lists a doubt.", "r²SCAN": 12.08, "r²SCAN+rVV10": 11.92, "PBEsol": 11.31, "RPBE": 12.54}, {"member": "Si₀.₅Ge₀.₅(100)-(2×1), with one H on each dimer atom, after adding 4.9 HCl per nm²", "note": "Its own record lists a doubt.", "r²SCAN": 13.65, "r²SCAN+rVV10": 13.39, "PBEsol": 12.2, "RPBE": 14.14}, {"member": "Si₀.₅Ge₀.₅(100)-(2×1), with one H on each dimer atom, after adding 4.9 HF per nm²", "note": "Its own record lists a doubt.", "r²SCAN": 11.37, "r²SCAN+rVV10": 11.19, "PBEsol": 10.63, "RPBE": 11.76}], "agreement": {"margin": 0.2, "all methods": {"on_each_member's_sign": {"agree": 7, "disagree": 0}, "on_each_pair's_order": {"agree": 21, "disagree": 0}}, "r²SCAN+rVV10 against r²SCAN": {"on_each_member's_sign": {"agree": 7, "disagree": 0}, "on_each_pair's_order": {"agree": 21, "disagree": 0}, "mean_difference": -0.176, "mean_absolute_difference_as_percent_of_the_mean_size": 1.5, "mean_absolute_difference_in_changes_between_members_as_percent_of_their_mean_size": 2.7}, "PBEsol against r²SCAN": {"on_each_member's_sign": {"agree": 7, "disagree": 0}, "on_each_pair's_order": {"agree": 21, "disagree": 0}, "mean_difference": -0.861, "mean_absolute_difference_as_percent_of_the_mean_size": 7.6, "mean_absolute_difference_in_changes_between_members_as_percent_of_their_mean_size": 12.6}, "RPBE against r²SCAN": {"on_each_member's_sign": {"agree": 7, "disagree": 0}, "on_each_pair's_order": {"agree": 21, "disagree": 0}, "mean_difference": 0.366, "mean_absolute_difference_as_percent_of_the_mean_size": 3.2, "mean_absolute_difference_in_changes_between_members_as_percent_of_their_mean_size": 6.2}}}, {"quantity": "the lasting energy of the relaxed slab and of all that left it, in eV", "methods_and_checks": ["Single points in VASP on structures from one r²SCAN trajectory for each member, counted from the slab at rest and the projectile far away. All the methods share those structures, and what an impact leaves is partly chance, so their agreement doesn't make a jump between members a trend. No such energy has been checked against a measurement. The periodic cells are small, which can change what leaves and the damage. Such cells were tested against much larger ones with Ar, on a learned potential. Where either cell lost an atom off its top, both lost as many in about 70%. The counts of broken bonds differed by 28% of their mean. Bonds are judged by distance."], "members": [{"member": "Si₀.₅Ge₀.₅(100), with OH on each dimer's Si and H on its Ge, on alternate sides of the row", "note": "One k-point couples the damage to its periodic images, so each method's value includes +0.00 eV, by which a shifted 2×2 mesh changes r²SCAN's on the same structures. Its own record lists a doubt.", "r²SCAN": 1.7, "r²SCAN+rVV10": 1.67, "PBEsol": 1.79, "RPBE": 1.52}, {"member": "Si₀.₅Ge₀.₅(100)-(2×1), with one Cl on each dimer atom", "note": "One k-point couples the damage to its periodic images, so each method's value includes +0.09 eV, by which a shifted 2×2 mesh changes r²SCAN's on the same structures. Its own record lists a doubt.", "r²SCAN": 4.85, "r²SCAN+rVV10": 4.74, "PBEsol": 3.9, "RPBE": 4.39}, {"member": "Si₀.₅Ge₀.₅(100)-(2×1), with one H on each dimer atom", "note": "One k-point couples the damage to its periodic images, so each method's value includes +0.03 eV, by which a shifted 2×2 mesh changes r²SCAN's on the same structures. Its own record lists a doubt.", "r²SCAN": 9.26, "r²SCAN+rVV10": 9.07, "PBEsol": 8.47, "RPBE": 9.3}, {"member": "bare Si₀.₅Ge₀.₅(100), with buckled dimers (p(2×2))", "note": "One k-point couples the damage to its periodic images, so each method's value includes +0.29 eV, by which a shifted 2×2 mesh changes r²SCAN's on the same structures.", "r²SCAN": 1.65, "r²SCAN+rVV10": 1.64, "PBEsol": 1.51, "RPBE": 1.35}, {"member": "Si₀.₅Ge₀.₅(100)-(2×1), with one H on each dimer atom, after adding 2.4 HCl per nm²", "note": "One k-point couples the damage to its periodic images, so each method's value includes +0.03 eV, by which a shifted 2×2 mesh changes r²SCAN's on the same structures. Its own record lists a doubt.", "r²SCAN": 1.52, "r²SCAN+rVV10": 1.52, "PBEsol": 1.37, "RPBE": 1.38}, {"member": "Si₀.₅Ge₀.₅(100)-(2×1), with one H on each dimer atom, after adding 4.9 HCl per nm²", "note": "No bond is left broken or new. Its own record lists a doubt."}, {"member": "Si₀.₅Ge₀.₅(100)-(2×1), with one H on each dimer atom, after adding 4.9 HF per nm²", "note": "One k-point couples the damage to its periodic images, so each method's value includes +0.10 eV, by which a shifted 2×2 mesh changes r²SCAN's on the same structures. Its own record lists a doubt.", "r²SCAN": 3.24, "r²SCAN+rVV10": 3.19, "PBEsol": 2.65, "RPBE": 2.88}], "agreement": {"margin": 0.3, "all methods": {"on_each_member's_sign": {"agree": 6, "disagree": 0}, "on_each_pair's_order": {"agree": 12, "disagree": 0, "too_close_to_tell": 3}}, "r²SCAN+rVV10 against r²SCAN": {"on_each_member's_sign": {"agree": 6, "disagree": 0}, "on_each_pair's_order": {"agree": 12, "disagree": 0, "too_close_to_tell": 3}, "mean_difference": -0.065, "mean_absolute_difference_as_percent_of_the_mean_size": 1.8, "mean_absolute_difference_in_changes_between_members_as_percent_of_their_mean_size": 2.5}, "PBEsol against r²SCAN": {"on_each_member's_sign": {"agree": 6, "disagree": 0}, "on_each_pair's_order": {"agree": 12, "disagree": 0, "too_close_to_tell": 3}, "mean_difference": -0.422, "mean_absolute_difference_as_percent_of_the_mean_size": 12.2, "mean_absolute_difference_in_changes_between_members_as_percent_of_their_mean_size": 15.2}, "RPBE against r²SCAN": {"on_each_member's_sign": {"agree": 6, "disagree": 0}, "on_each_pair's_order": {"agree": 12, "disagree": 0, "too_close_to_tell": 3}, "mean_difference": -0.233, "mean_absolute_difference_as_percent_of_the_mean_size": 6.7, "mean_absolute_difference_in_changes_between_members_as_percent_of_their_mean_size": 6.6}}}]}